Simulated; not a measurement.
{"series": "Zn clusters on Cu(111)", "what_changes": "the number of atoms", "about": "These values are gathered from the members' own records, and the series may have further members that aren't given here. A pair of members is compared in the methods that have both. The methods disagree on it if two put it in opposite orders, each by more than any stated margin, and it's otherwise too close to tell if one is within that margin. Signs are counted likewise. A percentage is null where the mean size is within the margin. Agreement between methods doesn't show that they're right.", "quantities": [{"quantity": "heaped less flat, for the whole cluster (positive if flat is lower), in eV", "methods_and_checks": ["Slab DFT in our DFT code, on the lowest flat and heaped clusters that a search with learned potentials and DFT found. Each semilocal method relaxed those, and any hybrid's or VASP's values are single points. A positive binding is a gain. One that breaks or much stretches a bond of the slab counts as reacted, and is used only where no other was found, or where most clusters react. A cluster is heaped if an atom sits on top of others, or stands over 1.2 Å above one and clearly further from the slab, so an upright one counts. Any other is called flat, and can be tilted, puckered or even three-dimensional. Either may be a saddle. This method missed our own marks against measurements. In r²SCAN+rVV10, dimers' binding on metals had a median error of 47% (0.09 eV; always guessing the measured median gives 34%), too strong in 6 of 14, with the right sign in 10 of 11 changes over 0.1 eV. Lone atoms' binding, nearly all on metals, had a median error of 26% (0.53 eV; always guessing the measured median gives 15%), too strong in 21 of 26, with the right sign in 48 of 62 changes over 0.1 eV. Whether the flat cluster of six is the lower gave the observed wetting in 50 of 59 pairs, and wrongly said 'wets' in 9 and 'does not wet' in 0, while guessing that metals alone are wetted gets 50. No nitride, silica or passivated face was among these. The search can miss a form's lowest cluster, and the slab, its mesh or a sheet's cell can be too small. A search of twice the effort from another seed, on 25 random pairs whose surface mostly stays intact, ended over 0.1 eV lower for 8 of 129 structures and as much higher for 1 (by at most 1.2 eV, or 11% of that one's binding against free atoms). It found 6 forms that the first hadn't, and missed 3. With a denser mesh (and a metal one layer thicker) or a wider sheet, the binding per atom of 12 clusters of four against free atoms moved by at most 0.09 eV (2%). Heaped less flat moved by at most 0.11 eV (10% of its mean size), but for one case whose new search missed the lowest heap, by 2.0 eV."], "members": [{"member": "2 atoms", "r²SCAN+rVV10": 0.91, "RPBE": 0.38, "PBEsol": 0.86}, {"member": "3 atoms", "r²SCAN+rVV10": 1.22, "RPBE": 0.62, "PBEsol": 1.17}, {"member": "4 atoms", "note": "Its own record lists doubts.", "r²SCAN+rVV10": 0.35, "RPBE": 0.12, "PBEsol": 0.36}, {"member": "5 atoms", "note": "Its own record lists doubts.", "r²SCAN+rVV10": 0.24, "RPBE": 0.07, "PBEsol": 0.24}, {"member": "6 atoms", "note": "Its own record lists doubts.", "r²SCAN+rVV10": 0.07, "RPBE": 0.03, "PBEsol": 0.09}], "agreement": {"margin": 0.05, "all methods": {"on_each_member's_sign": {"agree": 4, "disagree": 0, "too_close_to_tell": 1}, "on_each_pair's_order": {"agree": 8, "disagree": 0, "too_close_to_tell": 2}}, "RPBE against r²SCAN+rVV10": {"on_each_member's_sign": {"agree": 4, "disagree": 0, "too_close_to_tell": 1}, "on_each_pair's_order": {"agree": 8, "disagree": 0, "too_close_to_tell": 2}, "mean_difference": -0.314, "mean_absolute_difference_as_percent_of_the_mean_size": 56.3, "mean_absolute_difference_in_changes_between_members_as_percent_of_their_mean_size": 49.8}, "PBEsol against r²SCAN+rVV10": {"on_each_member's_sign": {"agree": 5, "disagree": 0}, "on_each_pair's_order": {"agree": 10, "disagree": 0}, "mean_difference": -0.014, "mean_absolute_difference_as_percent_of_the_mean_size": 4.7, "mean_absolute_difference_in_changes_between_members_as_percent_of_their_mean_size": 6.7}}}, {"quantity": "binding of the last atom, against a lone adatom, in eV", "methods_and_checks": ["Slab DFT in our DFT code, on the lowest flat and heaped clusters that a search with learned potentials and DFT found. Each semilocal method relaxed those, and any hybrid's or VASP's values are single points. A positive binding is a gain. One that breaks or much stretches a bond of the slab counts as reacted, and is used only where no other was found, or where most clusters react. A cluster is heaped if an atom sits on top of others, or stands over 1.2 Å above one and clearly further from the slab, so an upright one counts. Any other is called flat, and can be tilted, puckered or even three-dimensional. Either may be a saddle. This method missed our own marks against measurements. In r²SCAN+rVV10, dimers' binding on metals had a median error of 47% (0.09 eV; always guessing the measured median gives 34%), too strong in 6 of 14, with the right sign in 10 of 11 changes over 0.1 eV. Lone atoms' binding, nearly all on metals, had a median error of 26% (0.53 eV; always guessing the measured median gives 15%), too strong in 21 of 26, with the right sign in 48 of 62 changes over 0.1 eV. Whether the flat cluster of six is the lower gave the observed wetting in 50 of 59 pairs, and wrongly said 'wets' in 9 and 'does not wet' in 0, while guessing that metals alone are wetted gets 50. No nitride, silica or passivated face was among these. The search can miss a form's lowest cluster, and the slab, its mesh or a sheet's cell can be too small. A search of twice the effort from another seed, on 25 random pairs whose surface mostly stays intact, ended over 0.1 eV lower for 8 of 129 structures and as much higher for 1 (by at most 1.2 eV, or 11% of that one's binding against free atoms). It found 6 forms that the first hadn't, and missed 3. With a denser mesh (and a metal one layer thicker) or a wider sheet, the binding per atom of 12 clusters of four against free atoms moved by at most 0.09 eV (2%). Heaped less flat moved by at most 0.11 eV (10% of its mean size), but for one case whose new search missed the lowest heap, by 2.0 eV."], "members": [{"member": "2 atoms", "r²SCAN+rVV10": -0.01, "RPBE": -0.08, "PBEsol": 0.0}, {"member": "3 atoms", "r²SCAN+rVV10": 0.27, "RPBE": 0.12, "PBEsol": 0.28}, {"member": "4 atoms", "note": "Its own record lists doubts.", "r²SCAN+rVV10": -0.01, "RPBE": -0.1, "PBEsol": 0.02}, {"member": "5 atoms", "note": "Its own record lists doubts.", "r²SCAN+rVV10": 0.32, "RPBE": 0.16, "PBEsol": 0.33}, {"member": "6 atoms", "note": "Its own record lists doubts.", "r²SCAN+rVV10": 0.38, "RPBE": 0.19, "PBEsol": 0.37}], "agreement": {"margin": 0.05, "all methods": {"on_each_member's_sign": {"agree": 3, "disagree": 0, "too_close_to_tell": 2}, "on_each_pair's_order": {"agree": 7, "disagree": 0, "too_close_to_tell": 3}}, "RPBE against r²SCAN+rVV10": {"on_each_member's_sign": {"agree": 3, "disagree": 0, "too_close_to_tell": 2}, "on_each_pair's_order": {"agree": 7, "disagree": 0, "too_close_to_tell": 3}, "mean_difference": -0.132, "mean_absolute_difference_as_percent_of_the_mean_size": 66.7, "mean_absolute_difference_in_changes_between_members_as_percent_of_their_mean_size": 27.9}, "PBEsol against r²SCAN+rVV10": {"on_each_member's_sign": {"agree": 3, "disagree": 0, "too_close_to_tell": 2}, "on_each_pair's_order": {"agree": 7, "disagree": 0, "too_close_to_tell": 3}, "mean_difference": 0.01, "mean_absolute_difference_as_percent_of_the_mean_size": 7.1, "mean_absolute_difference_in_changes_between_members_as_percent_of_their_mean_size": 7.2}}}, {"quantity": "energy per atom over the bulk metal, in eV", "methods_and_checks": ["Slab DFT in our DFT code, on the lowest flat and heaped clusters that a search with learned potentials and DFT found. Each semilocal method relaxed those, and any hybrid's or VASP's values are single points. A positive binding is a gain. One that breaks or much stretches a bond of the slab counts as reacted, and is used only where no other was found, or where most clusters react. A cluster is heaped if an atom sits on top of others, or stands over 1.2 Å above one and clearly further from the slab, so an upright one counts. Any other is called flat, and can be tilted, puckered or even three-dimensional. Either may be a saddle. This method missed our own marks against measurements. In r²SCAN+rVV10, dimers' binding on metals had a median error of 47% (0.09 eV; always guessing the measured median gives 34%), too strong in 6 of 14, with the right sign in 10 of 11 changes over 0.1 eV. Lone atoms' binding, nearly all on metals, had a median error of 26% (0.53 eV; always guessing the measured median gives 15%), too strong in 21 of 26, with the right sign in 48 of 62 changes over 0.1 eV. Whether the flat cluster of six is the lower gave the observed wetting in 50 of 59 pairs, and wrongly said 'wets' in 9 and 'does not wet' in 0, while guessing that metals alone are wetted gets 50. No nitride, silica or passivated face was among these. The search can miss a form's lowest cluster, and the slab, its mesh or a sheet's cell can be too small. A search of twice the effort from another seed, on 25 random pairs whose surface mostly stays intact, ended over 0.1 eV lower for 8 of 129 structures and as much higher for 1 (by at most 1.2 eV, or 11% of that one's binding against free atoms). It found 6 forms that the first hadn't, and missed 3. With a denser mesh (and a metal one layer thicker) or a wider sheet, the binding per atom of 12 clusters of four against free atoms moved by at most 0.09 eV (2%). Heaped less flat moved by at most 0.11 eV (10% of its mean size), but for one case whose new search missed the lowest heap, by 2.0 eV."], "members": [{"member": "2 atoms", "r²SCAN+rVV10": 0.17, "RPBE": 0.05, "PBEsol": 0.17}, {"member": "3 atoms", "r²SCAN+rVV10": 0.08, "RPBE": 0.0, "PBEsol": 0.08}, {"member": "4 atoms", "note": "Its own record lists doubts.", "r²SCAN+rVV10": 0.1, "RPBE": 0.03, "PBEsol": 0.1}, {"member": "5 atoms", "note": "Its own record lists doubts.", "r²SCAN+rVV10": 0.05, "RPBE": -0.01, "PBEsol": 0.04}, {"member": "6 atoms", "note": "Its own record lists doubts.", "r²SCAN+rVV10": 0.0, "RPBE": -0.04, "PBEsol": 0.0}], "agreement": {"margin": 0.04, "all methods": {"on_each_member's_sign": {"agree": 1, "disagree": 0, "too_close_to_tell": 4}, "on_each_pair's_order": {"agree": 4, "disagree": 0, "too_close_to_tell": 6}}, "RPBE against r²SCAN+rVV10": {"on_each_member's_sign": {"agree": 1, "disagree": 0, "too_close_to_tell": 4}, "on_each_pair's_order": {"agree": 4, "disagree": 0, "too_close_to_tell": 6}, "mean_difference": -0.074, "mean_absolute_difference_as_percent_of_the_mean_size": 92.5, "mean_absolute_difference_in_changes_between_members_as_percent_of_their_mean_size": 46.2}, "PBEsol against r²SCAN+rVV10": {"on_each_member's_sign": {"agree": 3, "disagree": 0, "too_close_to_tell": 2}, "on_each_pair's_order": {"agree": 7, "disagree": 0, "too_close_to_tell": 3}, "mean_difference": -0.002, "mean_absolute_difference_as_percent_of_the_mean_size": 2.5, "mean_absolute_difference_in_changes_between_members_as_percent_of_their_mean_size": 5.1}}}]}